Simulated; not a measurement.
{"formula": "Y4Ir7Sn6", "space_group": "Im-3m", "property": "Bader charges", "method": {"name": "r²SCAN, with Bader's analysis of the density", "program": "our DFT code", "known_error": "In our tests on over 100 crystals, our DFT code's and VASP's mean charges of an element differed by 0.01 e in the median, and by about 0.3 e at most, in perchlorates, where our DFT code's match a calculation with all the electrons."}, "notes": ["Sites are numbered by element in the order of the structure's list, and are given only where an element's atoms differ by 0.05 e or more.", "A Bader charge is not an oxidation state: in a salt it's usually smaller, and in an alloy it also counts how the atoms share the space.", "Our own script averages the atoms' charges, and gives any maximum of the density on a bond between two like atoms of a non-metal or metalloid to those atoms.", "Electrons between the atoms, as in an electride, count as an atom's unless the density has a maximum there.", "The values leave out spin–orbit coupling."], "structure": {"cell": {"a": 8.73}, "sites": [["Y", "8c", 0.25, 0.25, 0.25], ["Ir", "2a", 0, 0, 0], ["Ir", "12d", 0.25, 0, 0.5], ["Sn", "12e", 0.3153, 0, 0]], "relaxed_in": "r²SCAN", "starting_structure": "a guess, made by putting other elements into a known structure and scaling its cell"}, "values": {"mean_charges_e": {"Y": 1.78, "Ir": -1.22, "Sn": 0.23}, "charges_of_unlike_sites_e": {"Ir1": -1.3, "Ir2": -1.2}, "mean_basin_volumes_Å3": {"Y": 14.3, "Ir": 22.7, "Sn": 19.5}}, "ground_state": {"method": "r²SCAN", "program": "our DFT code", "energy_above_hull_meV_per_atom": 0, "magnetic_order": "none"}, "run_times": {"this_property": ["Our DFT code, r²SCAN single point with Bader charges (17 atoms, 7×7×7 k-mesh): 18 s on 4 vCPUs (AMD EPYC)."]}}